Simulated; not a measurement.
{"series": "Pairs of C on a site of N with a defect on a site of Si in orthorhombic Si2N2O, at the charge 0", "what_changes": "the partner", "about": "These values are gathered from the members' own records, and the series may have further members that aren't given here. A pair of members is compared in the methods that have both. The methods disagree on it if two put it in opposite orders, each by more than any stated margin, and it's otherwise too close to tell if one is within that margin. Signs are counted likewise. A percentage is null where the mean size is within the margin. Agreement between methods doesn't show that they're right.", "quantities": [{"quantity": "the relaxation volume, in Å³", "methods_and_checks": ["Plane-wave PAW DFT, from supercells' stresses, with each method on its own lattice. Against measurements, and as a share of their mean size, HSE06 missed the volumes of 12 dopants in Si, Ge, GaAs and diamond by 20% on average, the pressure shifts of 16 levels in Si, Ge, GaAs and InP by 19%, and the traceless dipoles of 6 defects in Si and diamond by 26%, with every clear sign right. Most of those levels' shifts are largely the band's own. No other host was checked, and so no oxide or nitride."], "members": [{"member": "B on a site of Si", "HSE06": -9.7, "DD-r²SCAN": -9.6, "r²SCAN": -9.4}, {"member": "P on a site of Si", "HSE06": -1.0, "DD-r²SCAN": -0.9, "r²SCAN": -0.8}], "agreement": {"margin": 0.7, "all methods": {"on_each_member's_sign": {"agree": 2, "disagree": 0}, "on_each_pair's_order": {"agree": 1, "disagree": 0}}, "DD-r²SCAN against HSE06": {"on_each_member's_sign": {"agree": 2, "disagree": 0}, "on_each_pair's_order": {"agree": 1, "disagree": 0}, "mean_difference": 0.1, "mean_absolute_difference_as_percent_of_the_mean_size": 1.9, "mean_absolute_difference_in_changes_between_members_as_percent_of_their_mean_size": 0.0}, "r²SCAN against HSE06": {"on_each_member's_sign": {"agree": 2, "disagree": 0}, "on_each_pair's_order": {"agree": 1, "disagree": 0}, "mean_difference": 0.25, "mean_absolute_difference_as_percent_of_the_mean_size": 4.7, "mean_absolute_difference_in_changes_between_members_as_percent_of_their_mean_size": 1.1}}}]}